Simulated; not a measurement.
{"title": "Ordered monolayers of R–PO(OH)₂ (R = benzyl) on bare RuAl(110)", "method": "Plane-wave PAW DFT in VASP 6.6.1, at 0 K with no vibrations. rev-vdW-DF2 relaxed the structures, and r²SCAN+rVV10, optB88-vdW and BEEF-vdW are single points on those. The three vdW-DFs use VASP's recommended PAW datasets at 500 eV, and r²SCAN+rVV10 harder ones at 600 eV. The single points have real-space projectors, a dipole correction and on a metal a finer mesh of k-points than the relaxations. Smearing is Gaussian, of 0.15 eV on a metal and otherwise 0.03, and energies are extrapolated to none. At each density, rigid molecules with extended chains were packed from random starts, the learned potential PET-MAD-S with D3 relaxed and varied the best of those, and DFT relaxed the lowest few. The free molecule is the lowest of up to four conformers, with its chain extended. A second search on the potential began from the lowest arrangements of the heads and their protons that it had found with ethyl tails. Where a layer seemed to lie too high it had a further start, which was built from a like layer with another tail or on a like face, or came from a longer search on the potential. A further search started with a ring lying flat on the face, and kept only layers whose every molecule is bound to it.", "known_errors": "This kind of calculation missed our marks against measured monolayers, each of which was compared at its measured density, or else at the one with the lowest energy per molecule. For 33 layers the change of work function was off by 0.5 to 0.6 eV (69 to 87%, by the functional), mostly too negative, which is about as poor as guessing one value. Only 8 of those were measured from a clean face, and there rev-vdW-DF2 was off by 0.4 eV (56%). The tilts of 22 were off by 23° (109%), mostly too large. The thicknesses of 13 were off by 18%, and the densities of 18 by 19%, both mostly too small. The energies are unchecked. A second, harder search of 55 random layers found a packing over 0.1 eV lower for 3 of them, by up to 0.3 eV (16%). It moved their changes of work function, which depend strongly on the packing, by about 0.14 eV (12%) on average, and by up to 1.6 eV. Finer k-points moved 16 layers' energies by at most 0.02 eV (0.3% on average). The layer is a perfect crystal with at most three molecules in its cell, on a flat face. So small a cell can space the heads unevenly, which overstates a layer's crowding. A real layer has disordered chains, domains and pinholes, and may rebuild the face, as thiolates do on Cu, Ag and Au by binding adatoms. The search started from the stated form of the head, with acidic protons free to move, so another form may be lower. No barrier to forming the layer, or to its falling apart, was calculated. The energies leave out the entropy that a gas loses on binding, and any solvent, so they don't by themselves say which density forms. ", "face": {"name": "bare RuAl(110)", "made": "The slab was cut from the bulk crystal, with 4 atomic layers. The lowest 2 are held at the bulk's places. It keeps the lattice constants of r²SCAN+rVV10, and was relaxed again in each layer's own cell.", "caveat": "In r²SCAN+rVV10 this slab is slightly lower with weak magnetic moments, which may be an artefact of the functional."}, "molecule": {"formula": "C₇H₉O₃P", "smiles": "OP(=O)(O)Cc1ccccc1", "R": "benzyl"}, "equation": "R–PO(OH)₂ → RPO₃H* + ½ H₂", "notation": "* marks what is on the face, and a negative energy is downhill from the clean face and the gas. A tilt is from the face's normal, and the thickness runs from the clean face's highest atom to each molecule's highest, both other than H, and is averaged over the cell's molecules. The change of work function is that of the vacuum level over the face, against that under the slab.", "layers": [{"molecules_per_nm²": 3.99, "area_per_molecule_Å²": 25.1, "molecules_in_the_cell": 2, "k_points": "4×8", "energy_of_the_equation_per_molecule_eV": {"rev-vdW-DF2": -2.31, "r²SCAN+rVV10": -2.41, "optB88-vdW": -2.61, "BEEF-vdW": -1.85}, "energy_per_area_in_rev-vdW-DF2_eV_per_nm²": -9.2, "change_of_work_function_eV": {"rev-vdW-DF2": -1.41, "r²SCAN+rVV10": -1.41, "optB88-vdW": -1.38, "BEEF-vdW": -1.29}, "work_function_of_the_clean_slab_eV": {"rev-vdW-DF2": 4.95, "r²SCAN+rVV10": 4.81, "optB88-vdW": 4.92, "BEEF-vdW": 4.91}, "tilt_of_each_tail_degrees": [46, 20], "thickness_Å": 7.9, "each_molecule's_bonds_to_the_face_Å": ["O–Ru 2.24, O–Ru 2.25", "O–Al 1.87, O–Al 1.91"], "packings_relaxed_with_the_potential": 238, "DFT's_other_packings_above_it_eV_per_molecule": [0.06, 0.08, 0.08, 0.09]}, {"molecules_per_nm²": 3.19, "area_per_molecule_Å²": 31.3, "molecules_in_the_cell": 2, "k_points": "5×6", "energy_of_the_equation_per_molecule_eV": {"rev-vdW-DF2": -2.53, "r²SCAN+rVV10": -2.71, "optB88-vdW": -2.61, "BEEF-vdW": -1.49}, "energy_per_area_in_rev-vdW-DF2_eV_per_nm²": -8.1, "change_of_work_function_eV": {"rev-vdW-DF2": -0.3, "r²SCAN+rVV10": -0.29, "optB88-vdW": -0.25, "BEEF-vdW": -0.16}, "work_function_of_the_clean_slab_eV": {"rev-vdW-DF2": 4.95, "r²SCAN+rVV10": 4.81, "optB88-vdW": 4.92, "BEEF-vdW": 4.91}, "tilt_of_each_tail_degrees": [107, 78], "thickness_Å": 5.0, "each_molecule's_bonds_to_the_face_Å": ["O–Ru 2.10, C–Ru 2.12, O–Ru 2.15, C–Ru 2.21, C–Ru 2.29, C–Ru 2.31, C–Al 2.37, C–Ru 2.38", "O–Ru 2.18"], "packings_relaxed_with_the_potential": 236, "DFT's_other_packings_above_it_eV_per_molecule": [0.15], "doubts": ["Some of these results are doubtful; see the notes after them."], "notes_on_the_results": {"doubts": ["A ring has leant over, and binds the metal through its own carbons, so its values are unlike an upright layer's, which in BEEF-vdW is often the lower.", "A proton has passed between the cell's heads, which hold 0 and 2 acidic H, so the equation gives only their average form."]}}], "between_the_densities": {"molecules_per_nm²_with_the_lowest_energy_per_molecule": {"rev-vdW-DF2": 3.19, "r²SCAN+rVV10": 3.19, "optB88-vdW": 3.99, "BEEF-vdW": 3.99}, "one_density_is_within_0.05_eV_of_the_lowest_in_every_method": false, "energy_of_each_added_molecule_eV": {"from 3.19 to 3.99 per nm²": {"rev-vdW-DF2": -1.4, "r²SCAN+rVV10": -1.2, "optB88-vdW": -2.6, "BEEF-vdW": -3.3}}, "note": "An added molecule's energy is a small difference between two layers, which magnifies their errors several times."}, "structure_of_one_layer": {"molecules_per_nm²": 3.99, "cell_Å": [[-8.93, 4.21, 0.0], [-2.977, -4.21, 0.0], [0.0, 0.0, 36.0]], "atoms_Å": ["Ru -5.95 -2.10 1.00 held", "Al -4.47 0.00 1.00 held", "Ru -5.95 0.00 3.10 held", "Al -4.47 2.10 3.10 held", "Ru -5.99 2.05 5.33", "Al -7.48 -0.06 5.10", "Ru -8.80 0.13 7.20", "Al -7.44 2.31 7.72", "Ru -2.98 -2.10 1.00 held", "Al -1.49 0.00 1.00 held", "Ru -2.98 0.00 3.10 held", "Al -4.47 -2.10 3.10 held", "Ru -5.96 -2.12 5.21", "Al -4.41 -0.03 5.18", "Ru -6.01 0.13 7.13", "Al -7.35 -2.10 7.40", "Ru -8.93 2.10 1.00 held", "Al -10.42 0.00 1.00 held", "Ru 0.00 0.00 3.10 held", "Al -1.49 -2.10 3.10 held", "Ru -2.96 -2.11 5.20", "Al -1.48 -0.01 5.25", "Ru -3.00 -0.02 7.40", "Al -4.50 -2.05 7.26", "Ru -5.95 2.10 1.00 held", "Al -7.44 0.00 1.00 held", "Ru -8.93 0.00 3.10 held", "Al -7.44 2.10 3.10 held", "Ru -8.89 2.10 5.25", "Al -10.44 -0.00 5.23", "Ru -3.03 -4.13 7.42", "Al -1.46 -2.10 7.31", "O -2.96 0.05 9.64", "P -1.61 -0.35 10.27", "O -0.35 0.25 9.64", "O -1.47 -1.94 10.27", "C -1.58 0.20 12.00", "C -2.43 -0.54 13.00", "C -2.08 -1.83 13.43", "C -2.81 -2.48 14.43", "C -3.93 -1.85 15.00", "C -4.29 -0.58 14.57", "C -3.55 0.07 13.58", "H -2.28 -2.51 10.10", "H -1.84 1.27 11.98", "H -0.52 0.15 12.30", "H -1.22 -2.34 12.98", "H -2.52 -3.48 14.75", "H -4.50 -2.36 15.77", "H -5.15 -0.06 15.01", "H -3.84 1.08 13.26", "O -6.99 2.10 9.57", "P -5.60 2.33 10.18", "O -4.56 2.79 9.12", "O -5.07 1.01 10.87", "C -5.64 3.64 11.42", "C -5.99 3.22 12.82", "C -5.04 3.34 13.84", "C -5.34 3.00 15.16", "C -6.62 2.52 15.48", "C -7.57 2.37 14.47", "C -7.26 2.72 13.15", "H -4.26 0.59 10.40", "H -6.33 4.40 11.03", "H -4.63 4.08 11.40", "H -4.04 3.73 13.59", "H -4.59 3.10 15.94", "H -6.87 2.25 16.50", "H -8.57 1.99 14.71", "H -8.00 2.59 12.35"]}, "run_times": ["rev-vdW-DF2 relaxation of a molecule in VASP, with the learned potential PET-MAD-S choosing the steps, 4 runs (20 atoms): 367 to 584 s each on 32 vCPUs (AMD EPYC).", "single points of a molecule in VASP, in rev-vdW-DF2, optB88-vdW, BEEF-vdW (20 atoms): 721 s on 32 vCPUs (AMD EPYC).", "single points of a molecule in VASP, in r²SCAN+rVV10 (20 atoms): 303 s on 32 vCPUs (AMD EPYC).", "rev-vdW-DF2 relaxation of a molecule in VASP, with the learned potential PET-MAD-S choosing the steps (2 atoms): 160 s on 8 vCPUs (AMD EPYC).", "single points of a molecule in VASP, in rev-vdW-DF2, optB88-vdW, BEEF-vdW (2 atoms): 206 s on 8 vCPUs (AMD EPYC).", "single points of a molecule in VASP, in r²SCAN+rVV10 (2 atoms): 183 s on 8 vCPUs (AMD EPYC).", "search over packings with the learned potential PET-MAD-S and D3, 14 runs (56 to 78 atoms): 268 to 675 s each on 32 vCPUs (AMD EPYC, Intel Xeon).", "rev-vdW-DF2 relaxation in VASP, with the learned potential PET-MAD-S choosing the steps, 11 runs (70 to 78 atoms): 1,103 to 4,487 s each on 32 vCPUs (AMD EPYC).", "rev-vdW-DF2 relaxation in VASP, with the learned potential PET-MAD-S choosing the steps, 7 runs (32 to 40 atoms): 1,282 to 2,390 s each on 16 vCPUs (AMD EPYC, Intel Xeon).", "single points in VASP, in rev-vdW-DF2, optB88-vdW, BEEF-vdW, 5 runs (70 to 78 atoms): 1,993 to 3,886 s each on 32 vCPUs (AMD EPYC, Intel Xeon).", "single points in VASP, in rev-vdW-DF2, optB88-vdW, BEEF-vdW, 5 runs (32 to 40 atoms): 2,535 to 4,123 s each on 16 vCPUs (AMD EPYC, Intel Xeon).", "single points in VASP, in r²SCAN+rVV10, 4 runs (32 to 78 atoms): 2,591 to 4,243 s each on 32 vCPUs (AMD EPYC, Intel Xeon).", "single points in VASP, in rev-vdW-DF2, with spin, 2 runs (70 to 78 atoms): 1,092 to 1,361 s each on 32 vCPUs (AMD EPYC, Intel Xeon)."]}